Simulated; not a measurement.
{"series": "The slip by 1/2[1 1 0] on (0 0 1) in fluorite-type crystals", "what_changes": "the crystal", "about": "These values are gathered from the members' own records, and the series may have further members that aren't given here. A pair of members is compared in the methods that have both. The methods disagree on it if two put it in opposite orders, each by more than any stated margin, and it's otherwise too close to tell if one is within that margin. Signs are counted likewise. A percentage is null where the mean size is within the margin. Agreement between methods doesn't show that they're right.", "quantities": [{"quantity": "the highest energy on the straight path, in mJ/m²", "methods_and_checks": ["r²SCAN relaxed a member in the DFT code, with plane waves and PAW, and any other functional is a single point on that structure, scaled to its own volume but for HSE06 and TASK. The energy of slip hasn't been checked against measurements."], "members": [{"member": "CaF2", "r2SCAN": 1177.0, "HSE06": 1108.0, "PBEsol": 1114.0, "LDA": 1291.0}, {"member": "CoSi2", "r2SCAN": 3174.0, "PBEsol": 3081.0, "RPBE": 2662.0, "LDA": 3192.0}, {"member": "NiSi2", "r2SCAN": 1911.0, "PBEsol": 1925.0, "RPBE": 1650.0, "LDA": 1952.0}, {"member": "PtAl2", "r2SCAN": 2062.0, "PBEsol": 2017.0, "RPBE": 1784.0, "LDA": 2087.0}, {"member": "AuAl2", "r2SCAN": 2062.0, "PBEsol": 1958.0, "RPBE": 1669.0, "LDA": 2038.0}], "agreement": {"margin": 5.0, "all methods": {"on_each_member's_sign": {"agree": 5, "disagree": 0}, "on_each_pair's_order": {"agree": 9, "disagree": 0, "too_close_to_tell": 1}}, "PBEsol against r2SCAN": {"on_each_member's_sign": {"agree": 5, "disagree": 0}, "on_each_pair's_order": {"agree": 9, "disagree": 0, "too_close_to_tell": 1}, "mean_difference": -58.2, "mean_absolute_difference_as_percent_of_the_mean_size": 3.1, "mean_absolute_difference_in_changes_between_members_as_percent_of_their_mean_size": 6.9}, "LDA against r2SCAN": {"on_each_member's_sign": {"agree": 5, "disagree": 0}, "on_each_pair's_order": {"agree": 9, "disagree": 0, "too_close_to_tell": 1}, "mean_difference": 34.8, "mean_absolute_difference_as_percent_of_the_mean_size": 2.1, "mean_absolute_difference_in_changes_between_members_as_percent_of_their_mean_size": 7.2}, "RPBE against r2SCAN": {"on_each_member's_sign": {"agree": 4, "disagree": 0}, "on_each_pair's_order": {"agree": 5, "disagree": 0, "too_close_to_tell": 1}, "mean_difference": -361.0, "mean_absolute_difference_as_percent_of_the_mean_size": 15.7, "mean_absolute_difference_in_changes_between_members_as_percent_of_their_mean_size": 22.9}}}]}